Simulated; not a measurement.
{"material": "R-3m NaScO₂(10-14) on P6₃/mmc MnTe(10-10)", "family": "junctions of semiconductors and insulators", "design": {"substrate": "MnTe", "film": "NaScO2", "fit": 1}, "method": "One abrupt interface between two stoichiometric slabs in vacuum, at 0 K, with the film strained to the substrate. Indices are on the axes of each space group's standard setting. Each crystal was relaxed beforehand in r²SCAN+rVV10 in VASP. The learned potential PET-MAD ranked its faces and endings, and with D3 chose the arrangement, and but for magnetic metals and some other magnets set the film's thinning and inner displacements and each slab's far face, which DFT holds as they are. r²SCAN+rVV10 in our DFT code (PAW, 480 eV, dipole correction) relaxed up to 6 Å on each side of the interface, and the same atoms of each slab alone, for up to three pairs of endings. The values are those of the pair with the highest work of separation less the cost of its two cuts, which is the potential's less what the bare slabs gain in DFT. Band edges are those of the unstrained bulk crystals in HSE06, plus any spin–orbit shift from r²SCAN in VASP, lined up by the atoms' potentials in each slab's middle, and followed to the interface along any field there.", "check_against_measurements": {"summary": "The valence offsets were compared with published measurements on 103 pairs, whatever face was measured, and the conduction offsets on 40, many of them derived from measured gaps. They were 0.91 and 0.93 eV off (root mean square). Half of the valence offsets were within 0.38 eV, but 19 missed by over 1 eV, and the worst by 3.9 eV. Sorted afterwards, those with a face that is said to be made neutral by a partly filled plane, or with a warning of a field, did no better than predicting no change, and those with a gap of over 6 eV were about 1.2 eV off. The work and the dipole are unchecked. About a fifth of the library was added after this comparison: most of its magnets, ordered alloys and semimetals, every crystal of over 24 atoms, and those with Pr, Nd or a noble gas.", "properties": {"valence offset": {"bar": "missed, with a mean error in a change of 0.92 eV, against a bar of 0.35 and 1.76 for predicting no change", "least_change_taken_as_resolved": "0.95 eV"}, "conduction offset": {"bar": "missed, with a mean error in a change of 0.70 eV, against a bar of 0.35 and 1.42 for predicting no change", "least_change_taken_as_resolved": "0.95 eV"}}}, "known_limit": "Our DFT code often warns that a k-mesh, which is shifted off Γ, lacks the crystal's symmetry. For 107 bulk crystals with that warning, the HSE06 gaps were within 0.1 eV of VASP's. Its effect on the slabs is untested.", "warnings": ["HSE06 can miss a magnet's gap by over 1 eV. It makes those of iron(III)'s and chromium(III)'s oxides too wide, and those of manganese(II)'s compounds too narrow.", "Nothing tests how far the two crystals would react in time, or whether this interface could be grown. Other faces, endings or oxygen contents can give very different values."], "substrate": {"formula": "MnTe", "space_group": "P6_3/mmc", "lattice_lengths_A": [4.113, 4.113, 6.571], "face": "(10-10)", "cells_in_the_ending": 1, "outer_planes_before_relaxing": "Te, Mn₂ at 1.2 Å, Te at 2.4 Å", "on_the_relaxed_bare_face": "each element's outermost atom lies at a depth of 0.0 Å for Te and 1.3 Å for Mn", "space_group_note": "The group is that without the spins. The cell was relaxed in a magnetic order of lower symmetry.", "hse06_gap_eV": 1.07, "r2scan_rvv10_gap_without_spin_orbit_coupling_eV": 0.75, "spin_orbit_coupling_included": true, "bare_ionisation_energy_eV": 5.25, "bare_electron_affinity_eV": 4.18}, "film": {"formula": "NaScO2", "space_group": "R-3m", "lattice_lengths_A": [3.155, 3.155, 16.061], "face": "(10-14)", "cells_in_the_ending": 1, "outer_planes_before_relaxing": "NaScO₂, NaScO₂ at 2.4 Å", "on_the_relaxed_bare_face": "each element's outermost atom lies at a depth of 0.0 Å for Na, 0.0 Å for O and 0.2 Å for Sc", "note": "The lattice lengths are the unstrained crystal's, and the bare levels the strained film's.", "hse06_gap_eV": 5.79, "r2scan_rvv10_gap_without_spin_orbit_coupling_eV": 4.54, "spin_orbit_coupling_included": false, "bare_ionisation_energy_eV": 5.98, "bare_electron_affinity_eV": 0.2}, "fit": "4 cells of NaScO₂(10-14) on 3 of MnTe(10-10), with [20-2-1] along [0001], in 81.1 Å² and 212 atoms; the film is strained by +1.5% and −2.2% in the plane and +0.3% along its normal", "values": {"valence_offset_eV": -0.75, "conduction_offset_eV": 3.97, "work_of_separation_J_per_m2": 0.26, "shortest_distance_across_A": 3.37, "interface_dipole_eV": -0.02, "alignment": "straddling (type I), with the lower conduction edge in MnTe and the higher valence edge in MnTe"}, "standard_errors": {}, "definitions": {"valence_offset_eV": "The film's valence edge less the substrate's.", "conduction_offset_eV": "The film's conduction edge less the substrate's.", "work_of_separation_J_per_m2": "The energy to part the interface into two relaxed slabs, with the film still strained.", "shortest_distance_across_A": "The shortest distance between an atom of the substrate and one of the film.", "interface_dipole_eV": "How far joining raises the film's levels against the substrate's, from where a common vacuum level puts them."}, "search": ["the learned potential PET-MAD, with D3's dispersion, relaxed 32 placings, and has a work of separation of 0.43 J/m² for this one", "MnTe ends, before relaxing and in one cell of its face, in Te, Mn₂ at 1.2 Å, Te at 2.4 Å", "NaScO₂ ends, before relaxing and in one cell of its face, in NaScO₂, NaScO₂ at 2.4 Å", "the potential has no spin, and was given Mg in place of Mn"], "other_endings": [], "bonding": "shortest distance across 3.37 Å (Sc–Te, the film's atom first); contacts within 1.17 times their covalent radii and 0.7 Å of both atoms' shortest: Sc–Te 3.7 per nm² at 3.37–3.55 Å", "magnetism": ["bulk MnTe is antiferromagnetic, with 4.3 µB on Mn, which came lowest from 6 collinear starts in VASP's r²SCAN before it was relaxed, by 33 meV for each magnetic atom; longer and non-collinear orders weren't tried, and the real crystal's may differ", "in our DFT code's spheres, which differ from VASP's, its magnetic atoms nearest the interface have 4.3 to 4.4 µB on Mn, against 4.3 µB on Mn at the bare face; inside the slab they have 4.4 µB on Mn", "MnTe's cells are counted as magnetic ones, and its slab's moments needn't cancel", "MnTe's spin–orbit shifts are for one arbitrary direction of its spins", "with spins started as in the bulk, the joined cell has 0.0 µB, and its parts 0.0"], "moments_of_the_structures_atoms_bohr_magnetons": [0.0, 4.4, -4.4, -0.0, 0.0, 4.38, -4.39, -0.0, -0.0, 4.35, -4.35, -0.0, 0.0, 4.35, -4.35, -0.0, -0.0, 4.35, -4.35, -0.0, 0.0, 4.36, -4.36, 0.0, -0.0, 4.35, -4.34, -0.0, 0.0, 4.4, -4.4, -0.0, 0.0, 4.38, -4.39, -0.0, -0.0, 4.35, -4.35, -0.0, 0.0, 4.35, -4.35, -0.0, -0.0, 4.35, -4.35, -0.0, 0.0, 4.36, -4.36, 0.0, -0.0, 4.35, -4.34, -0.0, 0.0, 4.4, -4.4, -0.0, 0.0, 4.38, -4.39, -0.0, -0.0, 4.35, -4.35, -0.0, 0.0, 4.35, -4.35, -0.0, -0.0, 4.35, -4.35, -0.0, 0.0, 4.36, -4.36, 0.0, -0.0, 4.35, -4.34, -0.0, -0.0, 0.0, -0.0, -0.0, 0.0, -0.0, 0.0, -0.0, 0.0, 0.0, -0.0, -0.0, 0.0, -0.0, 0.0, -0.0, 0.0, -0.0, 0.0, -0.0, -0.0, 0.0, 0.0, -0.0, -0.0, 0.0, 0.0, 0.0, -0.0, 0.0, -0.0, 0.0, -0.0, 0.0, 0.0, -0.0, 0.0, -0.0, 0.0, -0.0, 0.0, -0.0, -0.0, -0.0, 0.0, -0.0, 0.0, -0.0, 0.0, -0.0, 0.0, -0.0, -0.0, 0.0, 0.0, -0.0, -0.0, 0.0, 0.0, 0.0, -0.0, 0.0, -0.0, 0.0, -0.0, 0.0, -0.0, -0.0, 0.0, -0.0, 0.0, -0.0, 0.0, -0.0, -0.0, -0.0, 0.0, -0.0, -0.0, -0.0, 0.0, -0.0, 0.0, -0.0, -0.0, -0.0, 0.0, -0.0, -0.0, -0.0, -0.0, 0.0, -0.0, 0.0, -0.0, 0.0, -0.0, 0.0, -0.0, -0.0, 0.0, -0.0, 0.0, -0.0, 0.0, 0.0, -0.0, -0.0, 0.0, -0.0, 0.0, -0.0, 0.0, -0.0, 0.0, -0.0, -0.0, 0.0, -0.0, -0.0, -0.0, -0.0, -0.0, -0.0, -0.0, 0.0, -0.0, 0.0], "structure": {"cell_A": [[0.0, 6.571, 0.0], [-12.338, 0.0, 0.0], [0.0, 0.0, 57.6]], "symbols": "Te Mn Mn Te Te Mn Mn Te Te Mn Mn Te Te Mn Mn Te Te Mn Mn Te Te Mn Mn Te Te Mn Mn Te Te Mn Mn Te Te Mn Mn Te Te Mn Mn Te Te Mn Mn Te Te Mn Mn Te Te Mn Mn Te Te Mn Mn Te Te Mn Mn Te Te Mn Mn Te Te Mn Mn Te Te Mn Mn Te Te Mn Mn Te Te Mn Mn Te Te Mn Mn Te O Na Sc O O Na Sc O O Na Sc O O Na Sc O O Na Sc O O Na Sc O O Na Sc O O Na Sc O O Na Sc O O Na Sc O O Na Sc O O Na Sc O O Na Sc O O Na Sc O O Na Sc O O Na Sc O O Na Sc O O Na Sc O O Na Sc O O Na Sc O O Na Sc O O Na Sc O O Na Sc O O Na Sc O O Na Sc O O Na Sc O O Na Sc O O Na Sc O O Na Sc O O Na Sc O O Na Sc O O Na Sc O", "substrate_atoms": 84, "positions_from_the_learned_potential_A": [[-6.16, 1.65, 7.12], [-8.22, 0.16, 8.52], [-8.22, 3.13, 8.52], [-6.17, 4.93, 9.58], [-8.23, 1.64, 10.98], [-6.17, 6.56, 12.14], [-6.17, 3.3, 12.14], [-4.11, 4.93, 13.39], [-6.17, 1.64, 14.57], [-8.23, 0.0, 15.76], [-8.23, 3.29, 15.76], [-6.17, 4.93, 16.95], [-8.23, 1.64, 18.14], [-6.17, 0.0, 19.32], [-6.17, 3.29, 19.32], [-4.11, 4.93, 20.51], [-6.17, 1.64, 21.7], [-8.23, 0.0, 22.89], [-8.23, 3.29, 22.89], [-6.17, 4.93, 24.07], [-8.23, 1.64, 25.26], [-6.17, 0.02, 26.47], [-6.17, 3.27, 26.47], [-4.11, 4.93, 27.67], [-6.17, 1.63, 29.06], [-8.24, 6.42, 30.1], [-8.23, 3.41, 30.04], [-6.21, 4.89, 31.47], [-2.05, 1.65, 7.12], [-4.11, 0.16, 8.52], [-4.11, 3.13, 8.52], [-2.05, 4.93, 9.58], [-4.11, 1.64, 10.98], [-2.06, 6.56, 12.14], [-2.06, 3.3, 12.14], [-0.0, 4.93, 13.39], [-2.06, 1.64, 14.57], [-4.11, 0.0, 15.76], [-4.11, 3.29, 15.76], [-2.06, 4.93, 16.95], [-4.11, 1.64, 18.14], [-2.06, 0.0, 19.32], [-2.06, 3.29, 19.32], [-0.0, 4.93, 20.51], [-2.06, 1.64, 21.7], [-4.11, 0.0, 22.89], [-4.11, 3.29, 22.89], [-2.06, 4.93, 24.07], [-4.11, 1.64, 25.26], [-2.06, 0.02, 26.47], [-2.06, 3.27, 26.47], [-0.0, 4.93, 27.65], [-2.07, 1.62, 29.06], [-4.12, 6.42, 30.11], [-4.12, 3.41, 30.07], [-2.03, 4.89, 31.48], [-10.27, 1.65, 7.12], [-12.33, 0.16, 8.52], [-12.33, 3.13, 8.52], [-10.28, 4.93, 9.58], [-0.0, 1.64, 10.98], [-10.28, 6.56, 12.14], [-10.28, 3.3, 12.14], [-8.23, 4.93, 13.39], [-10.28, 1.64, 14.57], [-12.34, 0.0, 15.76], [-12.34, 3.29, 15.76], [-10.28, 4.93, 16.95], [-12.34, 1.64, 18.14], [-10.28, 0.0, 19.32], [-10.28, 3.29, 19.32], [-8.23, 4.93, 20.51], [-10.28, 1.64, 21.7], [-12.34, 0.0, 22.89], [-12.34, 3.29, 22.89], [-10.28, 4.93, 24.07], [-12.34, 1.64, 25.26], [-10.28, 0.02, 26.47], [-10.28, 3.28, 26.47], [-8.22, 4.93, 27.65], [-10.29, 1.63, 29.05], [-0.0, 6.42, 30.1], [-0.01, 3.41, 30.05], [-10.29, 4.89, 31.45], [-10.29, 6.41, 50.44], [-8.74, 4.54, 50.48], [-8.74, 1.16, 50.25], [-7.2, 2.64, 50.23], [-8.74, 1.35, 48.22], [-10.29, 6.06, 48.1], [-10.29, 2.83, 48.13], [-8.74, 4.24, 47.98], [-10.29, 2.91, 45.99], [-8.74, 1.07, 45.86], [-8.74, 4.36, 45.86], [-7.2, 5.8, 45.73], [-8.74, 4.47, 43.72], [-10.29, 2.63, 43.6], [-10.29, 5.92, 43.6], [-8.74, 0.79, 43.47], [-10.29, 6.03, 41.46], [-8.74, 4.19, 41.33], [-8.74, 0.9, 41.33], [-7.2, 2.35, 41.2], [-8.74, 1.02, 39.19], [-10.28, 5.74, 39.04], [-10.29, 2.47, 39.05], [-8.75, 3.9, 38.95], [-10.28, 2.57, 36.94], [-8.75, 0.74, 36.78], [-8.75, 3.99, 36.76], [-7.21, 5.46, 36.69], [-8.72, 4.13, 34.69], [-7.18, 2.27, 34.43], [-10.28, 5.62, 34.56], [-8.73, 0.38, 34.43], [-1.03, 6.41, 50.44], [-11.83, 4.54, 50.48], [-11.83, 1.16, 50.25], [-10.28, 2.64, 50.23], [-11.83, 1.35, 48.22], [-1.03, 6.06, 48.1], [-1.03, 2.83, 48.13], [-11.83, 4.24, 47.98], [-1.03, 2.91, 45.99], [-11.83, 1.07, 45.86], [-11.83, 4.36, 45.86], [-10.29, 5.8, 45.73], [-11.83, 4.47, 43.72], [-1.03, 2.63, 43.6], [-1.03, 5.92, 43.6], [-11.83, 0.79, 43.47], [-1.03, 6.03, 41.46], [-11.83, 4.19, 41.33], [-11.83, 0.9, 41.33], [-10.29, 2.35, 41.2], [-11.83, 1.02, 39.19], [-1.02, 5.74, 39.05], [-1.03, 2.47, 39.06], [-11.82, 3.9, 38.95], [-1.03, 2.57, 36.95], [-11.82, 0.74, 36.78], [-11.82, 3.99, 36.76], [-10.28, 5.45, 36.66], [-11.85, 4.13, 34.69], [-10.28, 2.26, 34.36], [-1.05, 5.63, 34.61], [-11.83, 0.38, 34.43], [-4.12, 6.41, 50.44], [-2.57, 4.54, 50.48], [-2.58, 1.16, 50.25], [-1.03, 2.64, 50.23], [-2.57, 1.35, 48.22], [-4.12, 6.06, 48.1], [-4.12, 2.83, 48.13], [-2.57, 4.24, 47.98], [-4.12, 2.91, 45.99], [-2.57, 1.07, 45.86], [-2.57, 4.36, 45.86], [-1.03, 5.8, 45.73], [-2.57, 4.47, 43.72], [-4.12, 2.63, 43.6], [-4.12, 5.92, 43.6], [-2.57, 0.79, 43.47], [-4.12, 6.03, 41.46], [-2.57, 4.19, 41.33], [-2.57, 0.9, 41.33], [-1.03, 2.35, 41.2], [-2.57, 1.02, 39.19], [-4.12, 5.75, 39.06], [-4.12, 2.47, 39.06], [-2.57, 3.9, 38.97], [-4.12, 2.57, 36.97], [-2.57, 0.75, 36.83], [-2.57, 4.0, 36.8], [-1.02, 5.46, 36.69], [-2.59, 4.14, 34.76], [-1.05, 2.27, 34.44], [-4.11, 5.65, 34.68], [-2.58, 0.41, 34.52], [-7.2, 6.41, 50.44], [-5.66, 4.54, 50.48], [-5.66, 1.16, 50.25], [-4.11, 2.64, 50.23], [-5.66, 1.35, 48.22], [-7.2, 6.06, 48.1], [-7.2, 2.83, 48.13], [-5.66, 4.24, 47.98], [-7.2, 2.91, 45.99], [-5.66, 1.07, 45.86], [-5.66, 4.36, 45.86], [-4.12, 5.8, 45.73], [-5.66, 4.47, 43.72], [-7.2, 2.63, 43.6], [-7.2, 5.92, 43.6], [-5.66, 0.79, 43.47], [-7.2, 6.03, 41.46], [-5.66, 4.19, 41.33], [-5.66, 0.9, 41.33], [-4.12, 2.35, 41.2], [-5.66, 1.02, 39.19], [-7.21, 5.74, 39.04], [-7.21, 2.47, 39.06], [-5.66, 3.9, 38.97], [-7.2, 2.57, 36.96], [-5.67, 0.75, 36.83], [-5.66, 4.0, 36.79], [-4.12, 5.47, 36.73], [-5.63, 4.14, 34.75], [-4.11, 2.27, 34.5], [-7.18, 5.63, 34.61], [-5.65, 0.41, 34.52]], "relaxed_positions_A": [[-6.16, 1.65, 7.12], [-8.22, 0.16, 8.52], [-8.22, 3.13, 8.52], [-6.17, 4.93, 9.58], [-8.23, 1.64, 10.98], [-6.17, 6.56, 12.14], [-6.17, 3.3, 12.14], [-4.11, 4.93, 13.39], [-6.17, 1.64, 14.57], [-8.23, 0.0, 15.76], [-8.23, 3.29, 15.76], [-6.17, 4.93, 16.95], [-8.23, 1.64, 18.14], [-6.17, 0.0, 19.32], [-6.17, 3.29, 19.32], [-4.11, 4.93, 20.51], [-6.17, 1.64, 21.7], [-8.23, 0.0, 22.89], [-8.23, 3.29, 22.89], [-6.17, 4.93, 24.07], [-8.23, 1.64, 25.26], [-6.17, 0.03, 26.49], [-6.17, 3.25, 26.48], [-4.11, 4.92, 27.59], [-6.17, 1.62, 29.0], [-8.24, 6.37, 30.01], [-8.23, 3.45, 29.97], [-6.19, 4.89, 31.31], [-2.05, 1.65, 7.12], [-4.11, 0.16, 8.52], [-4.11, 3.13, 8.52], [-2.05, 4.93, 9.58], [-4.11, 1.64, 10.98], [-2.06, 6.56, 12.14], [-2.06, 3.3, 12.14], [0.0, 4.93, 13.39], [-2.06, 1.64, 14.57], [-4.11, 0.0, 15.76], [-4.11, 3.29, 15.76], [-2.06, 4.93, 16.95], [-4.11, 1.64, 18.14], [-2.06, 0.0, 19.32], [-2.06, 3.29, 19.32], [0.0, 4.93, 20.51], [-2.06, 1.64, 21.7], [-4.11, 0.0, 22.89], [-4.11, 3.29, 22.89], [-2.06, 4.93, 24.07], [-4.11, 1.64, 25.26], [-2.06, 0.03, 26.49], [-2.06, 3.25, 26.48], [-0.0, 4.92, 27.58], [-2.06, 1.62, 29.0], [-4.12, 6.37, 30.01], [-4.12, 3.45, 29.97], [-2.05, 4.89, 31.31], [-10.27, 1.65, 7.12], [-12.33, 0.16, 8.52], [-12.33, 3.13, 8.52], [-10.28, 4.93, 9.58], [-0.0, 1.64, 10.98], [-10.28, 6.56, 12.14], [-10.28, 3.3, 12.14], [-8.23, 4.93, 13.39], [-10.28, 1.64, 14.57], [-12.34, 0.0, 15.76], [-12.34, 3.29, 15.76], [-10.28, 4.93, 16.95], [-12.34, 1.64, 18.14], [-10.28, 0.0, 19.32], [-10.28, 3.29, 19.32], [-8.23, 4.93, 20.51], [-10.28, 1.64, 21.7], [-12.34, 0.0, 22.89], [-12.34, 3.29, 22.89], [-10.28, 4.93, 24.07], [-12.34, 1.64, 25.26], [-10.28, 0.03, 26.49], [-10.28, 3.25, 26.48], [-8.23, 4.92, 27.58], [-10.29, 1.62, 28.99], [0.0, 6.37, 30.01], [-0.01, 3.45, 29.97], [-10.29, 4.88, 31.31], [-10.29, 6.42, 50.44], [-8.74, 4.55, 50.48], [-8.74, 1.17, 50.25], [-7.2, 2.65, 50.23], [-8.74, 1.36, 48.22], [-10.28, 6.07, 48.09], [-10.28, 2.84, 48.13], [-8.74, 4.25, 47.98], [-10.28, 2.92, 45.98], [-8.74, 1.08, 45.86], [-8.74, 4.37, 45.86], [-7.2, 5.81, 45.73], [-8.74, 4.48, 43.72], [-10.28, 2.64, 43.59], [-10.28, 5.93, 43.59], [-8.74, 0.8, 43.46], [-10.28, 6.04, 41.45], [-8.74, 4.2, 41.32], [-8.74, 0.91, 41.32], [-7.2, 2.36, 41.2], [-8.74, 1.03, 39.19], [-10.28, 5.75, 39.05], [-10.28, 2.47, 39.06], [-8.74, 3.9, 38.92], [-10.28, 2.57, 36.92], [-8.75, 0.75, 36.8], [-8.74, 3.99, 36.77], [-7.21, 5.46, 36.67], [-8.73, 4.14, 34.66], [-7.19, 2.27, 34.44], [-10.28, 5.63, 34.6], [-8.74, 0.39, 34.4], [-1.03, 6.42, 50.44], [-11.82, 4.55, 50.48], [-11.83, 1.17, 50.25], [-10.28, 2.65, 50.23], [-11.83, 1.36, 48.22], [-1.03, 6.07, 48.09], [-1.03, 2.84, 48.13], [-11.83, 4.25, 47.98], [-1.03, 2.92, 45.98], [-11.83, 1.08, 45.86], [-11.83, 4.37, 45.86], [-10.28, 5.81, 45.73], [-11.83, 4.48, 43.72], [-1.03, 2.64, 43.59], [-1.03, 5.93, 43.59], [-11.83, 0.8, 43.46], [-1.03, 6.04, 41.45], [-11.83, 4.2, 41.32], [-11.83, 0.91, 41.32], [-10.28, 2.36, 41.2], [-11.83, 1.03, 39.19], [-1.03, 5.75, 39.06], [-1.03, 2.47, 39.07], [-11.82, 3.9, 38.92], [-1.03, 2.57, 36.93], [-11.82, 0.75, 36.8], [-11.82, 3.99, 36.77], [-10.28, 5.46, 36.65], [-11.84, 4.14, 34.66], [-10.28, 2.26, 34.4], [-1.04, 5.63, 34.63], [-11.83, 0.39, 34.4], [-4.12, 6.42, 50.44], [-2.57, 4.55, 50.48], [-2.57, 1.17, 50.25], [-1.03, 2.65, 50.23], [-2.57, 1.36, 48.22], [-4.12, 6.07, 48.09], [-4.12, 2.84, 48.13], [-2.57, 4.25, 47.98], [-4.12, 2.92, 45.98], [-2.57, 1.08, 45.86], [-2.57, 4.37, 45.86], [-1.03, 5.81, 45.73], [-2.57, 4.48, 43.72], [-4.12, 2.64, 43.59], [-4.12, 5.93, 43.59], [-2.57, 0.8, 43.46], [-4.12, 6.04, 41.45], [-2.57, 4.2, 41.32], [-2.57, 0.91, 41.32], [-1.03, 2.36, 41.2], [-2.57, 1.03, 39.19], [-4.12, 5.75, 39.07], [-4.12, 2.47, 39.07], [-2.57, 3.9, 38.94], [-4.12, 2.58, 36.94], [-2.57, 0.75, 36.82], [-2.57, 3.99, 36.79], [-1.02, 5.46, 36.67], [-2.59, 4.15, 34.7], [-1.04, 2.27, 34.44], [-4.11, 5.64, 34.67], [-2.58, 0.4, 34.46], [-7.2, 6.42, 50.44], [-5.66, 4.55, 50.48], [-5.66, 1.17, 50.25], [-4.11, 2.65, 50.23], [-5.66, 1.36, 48.22], [-7.2, 6.07, 48.09], [-7.2, 2.84, 48.13], [-5.66, 4.25, 47.98], [-7.2, 2.92, 45.98], [-5.66, 1.08, 45.86], [-5.66, 4.37, 45.86], [-4.12, 5.81, 45.73], [-5.66, 4.48, 43.72], [-7.2, 2.64, 43.59], [-7.2, 5.93, 43.59], [-5.66, 0.8, 43.46], [-7.2, 6.04, 41.45], [-5.66, 4.2, 41.32], [-5.66, 0.91, 41.32], [-4.12, 2.36, 41.2], [-5.66, 1.03, 39.19], [-7.2, 5.75, 39.06], [-7.2, 2.47, 39.07], [-5.66, 3.9, 38.93], [-7.2, 2.57, 36.93], [-5.66, 0.75, 36.82], [-5.66, 3.99, 36.79], [-4.12, 5.47, 36.7], [-5.64, 4.15, 34.7], [-4.11, 2.27, 34.48], [-7.19, 5.63, 34.63], [-5.65, 0.4, 34.46]], "largest_force_eV_per_A": 0.056}, "run_times": ["structure search with the learned potential PET-MAD and D3 (212 atoms): 389 s on 16 vCPUs (AMD EPYC).", "r²SCAN+rVV10 potentials and edges of a bulk crystal in our DFT code, 2 runs (4 atoms): 4 to 6 s each on 16 vCPUs (AMD EPYC).", "HSE06 band edges of a bulk crystal in our DFT code, 2 runs (4 atoms): 6 to 14 s each on 16 vCPUs (AMD EPYC).", "r²SCAN+rVV10 relaxation of a slab in our DFT code (212 atoms): 4,116 s on 60 vCPUs (Intel Xeon).", "r²SCAN+rVV10 single point of a slab in our DFT code (212 atoms): 583 s on 60 vCPUs (Intel Xeon).", "r²SCAN+rVV10 relaxation of a slab in our DFT code, 2 runs (84 to 128 atoms): 167 to 1,086 s each on 16 vCPUs (Intel Xeon).", "r²SCAN+rVV10 single point of a slab in our DFT code, 2 runs (84 to 128 atoms): 88 to 283 s each on 16 vCPUs (Intel Xeon)."]}